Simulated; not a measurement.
{"material": "P4₂/m La₂Pd₂O₅(100) on P4/ncc Sr₃SiO₅(100)", "family": "junctions of semiconductors and insulators", "design": {"substrate": "Sr3SiO5", "film": "La2Pd2O5", "fit": 1}, "method": "One abrupt interface between two stoichiometric slabs in vacuum, at 0 K, with the film strained to the substrate. Indices are on the axes of each space group's standard setting. Each crystal was relaxed beforehand in r²SCAN+rVV10 in VASP. The learned potential PET-MAD ranked its faces and endings, and with D3 chose the arrangement, and but for magnetic metals and some other magnets set the film's thinning and inner displacements and each slab's far face, which DFT holds as they are. r²SCAN+rVV10 in our DFT code (PAW, 480 eV, dipole correction) relaxed up to 6 Å on each side of the interface, and the same atoms of each slab alone, for up to three pairs of endings. The values are those of the pair with the highest work of separation less the cost of its two cuts, which is the potential's less what the bare slabs gain in DFT. Band edges are those of the unstrained bulk crystals in HSE06, plus any spin–orbit shift from r²SCAN in VASP, lined up by the atoms' potentials in each slab's middle, and followed to the interface along any field there.", "check_against_measurements": {"summary": "The valence offsets were compared with published measurements on 103 pairs, whatever face was measured, and the conduction offsets on 40, many of them derived from measured gaps. They were 0.91 and 0.93 eV off (root mean square). Half of the valence offsets were within 0.38 eV, but 19 missed by over 1 eV, and the worst by 3.9 eV. Sorted afterwards, those with a face that is said to be made neutral by a partly filled plane, or with a warning of a field, did no better than predicting no change, and those with a gap of over 6 eV were about 1.2 eV off. The work and the dipole are unchecked. About a fifth of the library was added after this comparison: most of its magnets, ordered alloys and semimetals, every crystal of over 24 atoms, and those with Pr, Nd or a noble gas.", "properties": {"valence offset": {"bar": "missed, with a mean error in a change of 0.92 eV, against a bar of 0.35 and 1.76 for predicting no change", "least_change_taken_as_resolved": "0.95 eV"}, "conduction offset": {"bar": "missed, with a mean error in a change of 0.70 eV, against a bar of 0.35 and 1.42 for predicting no change", "least_change_taken_as_resolved": "0.95 eV"}}}, "warnings": ["Only those faces of Sr₃SiO₅ that have small cells were tried, so it may have one of lower energy.", "Nothing tests how far the two crystals would react in time, or whether this interface could be grown. Other faces, endings or oxygen contents can give very different values."], "caution": "Some of these results are doubtful; see the notes after them.", "substrate": {"formula": "Sr3SiO5", "space_group": "P4/ncc", "lattice_lengths_A": [6.902, 6.902, 10.787], "face": "(100)", "cells_in_the_ending": 1, "outer_planes_before_relaxing": "Sr, SrO₂ at 1.0 Å, O₂ at 1.4 Å, Sr₂Si₂O₂ at 2.2 Å (the cut goes through a plane of Sr₂O₂, and leaves it partly filled, with Sr)", "on_the_relaxed_bare_face": "each element's outermost atom lies at a depth of 0.0 Å for Sr, 0.8 Å for O and 1.8 Å for Si", "hse06_gap_eV": 5.61, "r2scan_rvv10_gap_without_spin_orbit_coupling_eV": 4.64, "spin_orbit_coupling_included": true, "bare_ionisation_energy_eV": 3.67, "bare_electron_affinity_eV": -1.94}, "film": {"formula": "La2Pd2O5", "space_group": "P4_2/m", "lattice_lengths_A": [6.678, 6.678, 5.611], "face": "(100)", "cells_in_the_ending": 1, "outer_planes_before_relaxing": "O, La at 0.7 Å, O₂ at 1.3 Å, La at 1.8 Å (the cut goes through a plane of O₂, and leaves it partly filled, with O)", "on_the_relaxed_bare_face": "each element's outermost atom lies at a depth of 0.0 Å for O, 0.6 Å for La and 2.0 Å for Pd", "note": "The lattice lengths are the unstrained crystal's, and the bare levels the strained film's.", "hse06_gap_eV": 2.86, "r2scan_rvv10_gap_without_spin_orbit_coupling_eV": 1.48, "spin_orbit_coupling_included": true, "bare_ionisation_energy_eV": 5.36, "bare_electron_affinity_eV": 2.5}, "fit": "2 cells of La₂Pd₂O₅(100) on 1 of Sr₃SiO₅(100), with [010] along [010], in 74.5 Å² and 252 atoms; the film is strained by +3.4% and −3.9% in the plane and +0.6% along its normal", "values": {"valence_offset_eV": 0.44, "conduction_offset_eV": -2.32, "work_of_separation_J_per_m2": 1.66, "shortest_distance_across_A": 2.27, "interface_dipole_eV": 2.12, "alignment": "straddling (type I), with the lower conduction edge in La₂Pd₂O₅ and the higher valence edge in La₂Pd₂O₅"}, "standard_errors": {}, "definitions": {"valence_offset_eV": "The film's valence edge less the substrate's.", "conduction_offset_eV": "The film's conduction edge less the substrate's.", "work_of_separation_J_per_m2": "The energy to part the interface into two relaxed slabs, with the film still strained.", "shortest_distance_across_A": "The shortest distance between an atom of the substrate and one of the film.", "interface_dipole_eV": "How far joining raises the film's levels against the substrate's, from where a common vacuum level puts them."}, "search": ["the learned potential PET-MAD, with D3's dispersion, relaxed 64 placings of 3 pairs of endings, and has a work of separation of 1.75 J/m² for this one", "Sr₃SiO₅ ends, before relaxing and in one cell of its face, in Sr, SrO₂ at 1.0 Å, O₂ at 1.4 Å, Sr₂Si₂O₂ at 2.2 Å (the cut goes through a plane of Sr₂O₂, and leaves it partly filled, with Sr)", "La₂Pd₂O₅ ends, before relaxing and in one cell of its face, in O, La at 0.7 Å, O₂ at 1.3 Å, La at 1.8 Å (the cut goes through a plane of O₂, and leaves it partly filled, with O)"], "other_endings": ["in the same DFT with Sr₃SiO₅ ending in Sr₂O₂, O₂ at 0.6 Å, Sr₂Si₂O₂ at 1.3 Å, O₂ at 2.0 Å, which ranks 0.21 J/m² behind: valence offset +0.38 eV, conduction offset −2.37 eV, dipole +1.31 eV and work of separation 1.40 J/m², with a bare ionisation energy of 4.44 eV for Sr₃SiO₅ and La–O nearest across (its joined cell's furthest atom, of O, moved 2.68 Å; less sure, for a rearranged joined cell)", "in the same DFT with Sr₃SiO₅ ending in Sr₂, O₂ at 1.1 Å, O₂ at 1.4 Å, Sr₂Si₂O₂ at 2.2 Å, which ranks 0.70 J/m² behind: valence offset −0.82 eV, conduction offset −3.58 eV, dipole +1.81 eV and work of separation 0.97 J/m², with a bare ionisation energy of 2.72 eV for Sr₃SiO₅ and La–O nearest across (its joined cell's furthest atom, of La, moved 0.48 Å; less sure, for states deep in a bare slab's gap)"], "bonding": "shortest distance across 2.27 Å (La–O, the film's atom first); contacts within 1.17 times their covalent radii and 0.7 Å of both atoms' shortest: La–O 5.4 per nm² at 2.27–2.72 Å, O–Sr 10.7 per nm² at 2.43–2.78 Å, Pd–Sr 1.3 per nm² at 3.10 Å", "structure": {"cell_A": [[6.902, 0.0, 0.0], [0.0, 10.787, 0.0], [0.0, 0.0, 61.44]], "symbols": "Sr Sr O O O O Sr Sr Si Si O O O O O O Sr Sr Sr Sr O O O O Sr Sr Si Si O O O O O O Sr Sr Sr Sr O O O O Sr Sr Si Si O O O O O O Sr Sr Sr Sr O O O O Sr Sr Si Si O O O O O O Sr Sr Sr Sr O O O O Sr Sr Si Si O O O O O O Sr Sr Sr Sr O O O O Sr Sr Si Si O O O O O O Sr Sr O La O O La Pd O O Pd Pd O O Pd La O O La O O La O O La Pd Pd O O Pd O O Pd La O O La O O La O O La Pd Pd O O Pd O O Pd La O O La O O La O O La Pd Pd O O Pd O O Pd La O O La O O La O O La Pd O O Pd Pd O O Pd La O O La O O La O O La Pd Pd O O Pd O O Pd La O O La O O La O O La Pd Pd O O Pd O O Pd La O O La O O La O O La Pd Pd O O Pd O O Pd La O O La O", "substrate_atoms": 108, "positions_from_the_learned_potential_A": [[1.38, 2.73, 6.74], [2.3, 7.94, 7.51], [4.37, 6.33, 7.72], [2.42, 0.86, 7.62], [2.12, 4.75, 7.78], [4.69, 10.01, 7.84], [0.04, 10.72, 8.71], [6.66, 5.45, 8.75], [3.48, 0.02, 8.56], [3.39, 5.41, 8.62], [0.26, 7.85, 8.57], [0.05, 2.48, 8.49], [4.21, 4.3, 9.46], [2.54, 9.63, 9.25], [2.73, 6.49, 9.67], [4.05, 0.98, 9.74], [2.24, 2.72, 9.91], [4.81, 8.14, 9.7], [1.35, 8.12, 10.81], [5.57, 2.67, 10.63], [0.73, 4.37, 10.94], [6.17, 9.78, 10.95], [5.87, 6.36, 11.2], [1.05, 0.95, 11.22], [3.47, 0.05, 12.03], [3.48, 5.47, 11.97], [6.89, 10.78, 12.01], [0.01, 5.38, 12.0], [3.44, 2.96, 12.07], [3.49, 8.37, 12.04], [1.08, 6.39, 12.73], [5.83, 0.99, 12.73], [6.18, 4.4, 13.08], [0.72, 9.79, 13.08], [1.28, 2.7, 13.28], [5.62, 8.09, 13.28], [2.17, 8.09, 14.17], [4.73, 2.7, 14.17], [4.18, 6.39, 14.38], [2.73, 0.99, 14.38], [2.38, 4.4, 14.73], [4.53, 9.79, 14.73], [0.0, 10.71, 15.45], [0.0, 5.32, 15.45], [3.45, 0.0, 15.45], [3.45, 5.39, 15.45], [0.0, 7.81, 15.45], [0.0, 2.42, 15.45], [4.53, 4.4, 16.18], [2.38, 9.79, 16.18], [2.73, 6.39, 16.53], [4.18, 0.99, 16.53], [2.17, 2.7, 16.73], [4.73, 8.09, 16.73], [1.28, 8.09, 17.62], [5.62, 2.7, 17.62], [0.72, 4.4, 17.83], [6.18, 9.79, 17.83], [5.83, 6.39, 18.18], [1.08, 0.99, 18.18], [3.45, 0.08, 18.9], [3.45, 5.47, 18.9], [0.0, 0.0, 18.9], [0.0, 5.39, 18.9], [3.45, 2.98, 18.9], [3.45, 8.37, 18.9], [1.08, 6.39, 19.63], [5.83, 0.99, 19.63], [6.18, 4.4, 19.98], [0.72, 9.79, 19.98], [1.28, 2.7, 20.18], [5.62, 8.09, 20.18], [2.17, 8.09, 21.08], [4.73, 2.7, 21.08], [4.18, 6.39, 21.28], [2.73, 0.99, 21.28], [2.38, 4.4, 21.63], [4.53, 9.79, 21.63], [0.04, 10.65, 22.27], [0.0, 5.4, 22.35], [3.45, 0.01, 22.37], [3.46, 5.39, 22.37], [0.03, 7.81, 22.26], [0.04, 2.38, 22.34], [4.49, 4.34, 23.11], [2.38, 9.8, 23.1], [2.74, 6.39, 23.43], [4.09, 1.06, 23.46], [2.08, 2.68, 23.56], [4.74, 8.1, 23.6], [1.24, 8.04, 24.55], [5.81, 2.61, 24.44], [0.82, 4.47, 24.7], [6.32, 9.78, 24.46], [5.98, 6.55, 24.94], [0.98, 1.09, 25.16], [3.17, 10.68, 25.83], [3.28, 5.62, 26.04], [6.85, 10.7, 25.7], [6.8, 5.37, 25.72], [3.15, 3.95, 28.0], [3.51, 8.34, 25.74], [0.88, 6.26, 26.71], [5.55, 0.69, 26.28], [5.68, 4.37, 26.34], [0.73, 9.63, 26.67], [5.43, 8.04, 27.14], [5.06, 2.52, 27.75], [3.8, 9.38, 54.7], [5.39, 2.68, 54.04], [0.53, 9.23, 53.44], [0.6, 1.14, 53.49], [2.62, 10.44, 53.17], [6.17, 10.65, 52.72], [4.74, 1.2, 52.22], [4.78, 9.32, 52.07], [1.25, 2.47, 52.14], [5.53, 2.51, 50.85], [2.02, 9.27, 50.89], [2.02, 1.1, 50.86], [0.62, 10.58, 50.22], [4.11, 10.61, 49.94], [6.2, 1.17, 49.5], [6.2, 9.21, 49.48], [1.57, 2.51, 48.83], [3.41, 9.25, 48.16], [3.4, 1.16, 48.16], [5.24, 2.52, 47.48], [0.61, 9.22, 46.81], [0.61, 1.18, 46.81], [2.67, 10.59, 46.38], [6.2, 10.6, 46.08], [1.26, 2.51, 45.43], [4.81, 1.14, 45.46], [4.79, 9.3, 45.45], [5.56, 2.52, 44.17], [2.0, 9.28, 44.14], [2.02, 1.12, 44.15], [0.61, 10.61, 43.52], [4.14, 10.61, 43.22], [6.2, 1.2, 42.79], [6.19, 9.24, 42.78], [1.57, 2.51, 42.12], [3.41, 9.25, 41.45], [3.4, 1.16, 41.44], [5.24, 2.52, 40.77], [0.61, 9.22, 40.1], [0.61, 1.18, 40.1], [2.67, 10.59, 39.66], [6.2, 10.6, 39.36], [1.26, 2.51, 38.71], [4.81, 1.14, 38.74], [4.79, 9.3, 38.74], [5.56, 2.52, 37.46], [2.0, 9.28, 37.42], [2.02, 1.12, 37.43], [0.61, 10.61, 36.8], [4.14, 10.61, 36.51], [6.2, 1.2, 36.07], [6.19, 9.24, 36.07], [1.57, 2.51, 35.4], [3.41, 9.25, 34.73], [3.4, 1.16, 34.72], [5.24, 2.52, 34.05], [0.62, 9.23, 33.34], [0.6, 1.19, 33.41], [2.65, 10.59, 32.97], [6.19, 10.6, 32.66], [1.26, 2.51, 32.04], [4.78, 1.12, 32.02], [4.8, 9.28, 32.03], [5.57, 2.54, 30.8], [2.07, 9.25, 30.58], [2.03, 1.12, 30.78], [0.63, 10.59, 30.09], [4.18, 10.63, 29.92], [6.24, 1.2, 29.46], [6.18, 9.26, 29.33], [1.62, 2.5, 28.8], [3.21, 0.89, 28.13], [3.8, 3.99, 54.7], [5.39, 8.07, 54.04], [0.53, 3.84, 53.44], [0.6, 6.54, 53.49], [2.62, 5.05, 53.17], [6.17, 5.25, 52.72], [4.74, 6.59, 52.22], [4.78, 3.93, 52.07], [1.25, 7.86, 52.14], [5.53, 7.9, 50.85], [2.02, 3.88, 50.89], [2.02, 6.49, 50.86], [0.62, 5.19, 50.22], [4.11, 5.22, 49.94], [6.2, 6.56, 49.5], [6.2, 3.82, 49.48], [1.57, 7.9, 48.83], [3.41, 3.86, 48.16], [3.4, 6.56, 48.16], [5.24, 7.91, 47.48], [0.61, 3.82, 46.81], [0.61, 6.57, 46.81], [2.67, 5.2, 46.38], [6.2, 5.21, 46.08], [1.26, 7.9, 45.43], [4.81, 6.54, 45.46], [4.79, 3.91, 45.45], [5.56, 7.91, 44.17], [2.0, 3.89, 44.14], [2.02, 6.51, 44.15], [0.61, 5.21, 43.52], [4.14, 5.22, 43.22], [6.2, 6.6, 42.79], [6.19, 3.85, 42.78], [1.57, 7.9, 42.12], [3.41, 3.86, 41.45], [3.4, 6.56, 41.44], [5.24, 7.91, 40.77], [0.61, 3.82, 40.1], [0.61, 6.57, 40.1], [2.67, 5.2, 39.66], [6.2, 5.21, 39.36], [1.26, 7.9, 38.71], [4.81, 6.54, 38.74], [4.79, 3.91, 38.74], [5.56, 7.91, 37.46], [2.0, 3.89, 37.42], [2.02, 6.51, 37.43], [0.61, 5.21, 36.8], [4.14, 5.22, 36.51], [6.2, 6.6, 36.07], [6.19, 3.85, 36.07], [1.57, 7.9, 35.4], [3.41, 3.86, 34.73], [3.4, 6.56, 34.72], [5.24, 7.91, 34.05], [0.62, 3.85, 33.4], [0.65, 6.61, 33.34], [2.71, 5.21, 32.93], [6.22, 5.23, 32.66], [1.3, 7.92, 31.95], [4.84, 6.54, 32.0], [4.8, 3.92, 32.05], [5.6, 7.93, 30.72], [2.03, 3.88, 30.76], [2.06, 6.54, 30.68], [0.65, 5.23, 30.12], [4.14, 5.32, 29.72], [6.32, 6.63, 29.35], [6.24, 3.86, 29.44], [1.54, 7.84, 28.55], [3.56, 6.91, 28.19]], "relaxed_positions_A": [[1.38, 2.73, 6.74], [2.3, 7.94, 7.51], [4.37, 6.33, 7.72], [2.42, 0.86, 7.62], [2.12, 4.75, 7.78], [4.69, 10.01, 7.84], [0.04, 10.72, 8.71], [6.66, 5.45, 8.75], [3.48, 0.02, 8.56], [3.39, 5.41, 8.62], [0.26, 7.85, 8.57], [0.05, 2.48, 8.49], [4.21, 4.3, 9.46], [2.54, 9.63, 9.25], [2.73, 6.49, 9.67], [4.05, 0.98, 9.74], [2.24, 2.72, 9.91], [4.81, 8.14, 9.7], [1.35, 8.12, 10.81], [5.57, 2.67, 10.63], [0.73, 4.37, 10.94], [6.17, 9.78, 10.95], [5.87, 6.36, 11.2], [1.05, 0.95, 11.22], [3.47, 0.05, 12.03], [3.48, 5.47, 11.97], [6.89, 10.78, 12.01], [0.01, 5.38, 12.0], [3.44, 2.96, 12.07], [3.49, 8.37, 12.04], [1.08, 6.39, 12.73], [5.83, 0.99, 12.73], [6.18, 4.4, 13.08], [0.72, 9.79, 13.08], [1.28, 2.7, 13.28], [5.62, 8.09, 13.28], [2.17, 8.09, 14.17], [4.73, 2.7, 14.17], [4.18, 6.39, 14.38], [2.73, 0.99, 14.38], [2.38, 4.4, 14.73], [4.53, 9.79, 14.73], [0.0, 10.71, 15.45], [0.0, 5.32, 15.45], [3.45, 0.0, 15.45], [3.45, 5.39, 15.45], [0.0, 7.81, 15.45], [0.0, 2.42, 15.45], [4.53, 4.4, 16.18], [2.38, 9.79, 16.18], [2.73, 6.39, 16.53], [4.18, 0.99, 16.53], [2.17, 2.7, 16.73], [4.73, 8.09, 16.73], [1.28, 8.09, 17.62], [5.62, 2.7, 17.62], [0.72, 4.4, 17.83], [6.18, 9.79, 17.83], [5.83, 6.39, 18.18], [1.08, 0.99, 18.18], [3.45, 0.08, 18.9], [3.45, 5.47, 18.9], [0.0, 0.0, 18.9], [0.0, 5.39, 18.9], [3.45, 2.98, 18.9], [3.45, 8.37, 18.9], [1.08, 6.39, 19.63], [5.83, 0.99, 19.63], [6.18, 4.4, 19.98], [0.72, 9.79, 19.98], [1.28, 2.7, 20.18], [5.62, 8.09, 20.18], [2.17, 8.09, 21.08], [4.73, 2.7, 21.08], [4.18, 6.39, 21.28], [2.73, 0.99, 21.28], [2.38, 4.4, 21.63], [4.53, 9.79, 21.63], [0.04, 10.63, 22.27], [0.0, 5.4, 22.35], [3.46, 0.01, 22.37], [3.45, 5.39, 22.37], [0.03, 7.82, 22.26], [0.04, 2.39, 22.34], [4.5, 4.35, 23.11], [2.39, 9.81, 23.1], [2.73, 6.39, 23.43], [4.1, 1.06, 23.46], [2.08, 2.69, 23.56], [4.73, 8.1, 23.6], [1.24, 8.04, 24.55], [5.81, 2.61, 24.44], [0.81, 4.46, 24.7], [6.31, 9.78, 24.47], [5.98, 6.55, 24.93], [0.99, 1.08, 25.15], [3.18, 10.68, 25.81], [3.29, 5.64, 26.05], [6.86, 10.7, 25.7], [6.8, 5.37, 25.72], [3.15, 3.95, 27.99], [3.51, 8.33, 25.74], [0.88, 6.27, 26.7], [5.56, 0.7, 26.29], [5.67, 4.38, 26.34], [0.74, 9.63, 26.67], [5.44, 8.04, 27.13], [5.05, 2.52, 27.75], [3.78, 9.38, 54.7], [5.37, 2.67, 54.04], [0.51, 9.23, 53.44], [0.58, 1.14, 53.5], [2.6, 10.44, 53.17], [6.16, 10.65, 52.72], [4.72, 1.19, 52.22], [4.76, 9.32, 52.08], [1.23, 2.46, 52.14], [5.52, 2.51, 50.85], [2.0, 9.27, 50.9], [2.0, 1.1, 50.87], [0.6, 10.58, 50.22], [4.09, 10.61, 49.95], [6.18, 1.17, 49.5], [6.19, 9.21, 49.48], [1.55, 2.51, 48.84], [3.39, 9.25, 48.17], [3.38, 1.16, 48.16], [5.22, 2.52, 47.49], [0.59, 9.22, 46.82], [0.6, 1.18, 46.82], [2.66, 10.59, 46.38], [6.18, 10.6, 46.08], [1.24, 2.51, 45.43], [4.79, 1.14, 45.46], [4.77, 9.3, 45.46], [5.54, 2.52, 44.18], [1.98, 9.28, 44.14], [2.0, 1.12, 44.15], [0.59, 10.6, 43.52], [4.12, 10.61, 43.23], [6.18, 1.2, 42.79], [6.18, 9.24, 42.79], [1.55, 2.51, 42.12], [3.39, 9.25, 41.45], [3.38, 1.16, 41.44], [5.22, 2.52, 40.77], [0.59, 9.22, 40.1], [0.6, 1.18, 40.1], [2.66, 10.59, 39.67], [6.18, 10.6, 39.37], [1.24, 2.51, 38.71], [4.79, 1.14, 38.75], [4.77, 9.3, 38.74], [5.54, 2.52, 37.46], [1.98, 9.28, 37.42], [2.0, 1.12, 37.43], [0.59, 10.6, 36.8], [4.12, 10.61, 36.51], [6.18, 1.2, 36.07], [6.18, 9.24, 36.07], [1.55, 2.51, 35.4], [3.39, 9.25, 34.73], [3.38, 1.16, 34.73], [5.22, 2.52, 34.06], [0.62, 9.23, 33.36], [0.59, 1.18, 33.42], [2.65, 10.59, 32.97], [6.2, 10.6, 32.66], [1.26, 2.51, 32.05], [4.78, 1.12, 32.03], [4.79, 9.28, 32.03], [5.57, 2.54, 30.81], [2.08, 9.25, 30.6], [2.03, 1.12, 30.79], [0.64, 10.58, 30.1], [4.2, 10.63, 29.92], [6.24, 1.19, 29.46], [6.18, 9.26, 29.33], [1.61, 2.49, 28.81], [3.21, 0.88, 28.14], [3.78, 3.98, 54.7], [5.37, 8.07, 54.04], [0.51, 3.84, 53.44], [0.58, 6.54, 53.5], [2.6, 5.05, 53.17], [6.16, 5.25, 52.72], [4.72, 6.59, 52.22], [4.76, 3.93, 52.08], [1.23, 7.86, 52.14], [5.52, 7.9, 50.85], [2.0, 3.88, 50.9], [2.0, 6.49, 50.87], [0.6, 5.18, 50.22], [4.09, 5.22, 49.95], [6.18, 6.56, 49.5], [6.19, 3.82, 49.48], [1.55, 7.9, 48.84], [3.39, 3.86, 48.17], [3.38, 6.56, 48.16], [5.22, 7.91, 47.49], [0.59, 3.82, 46.82], [0.6, 6.57, 46.82], [2.66, 5.2, 46.38], [6.18, 5.21, 46.08], [1.24, 7.9, 45.43], [4.79, 6.53, 45.46], [4.77, 3.91, 45.46], [5.54, 7.91, 44.18], [1.98, 3.89, 44.14], [2.0, 6.51, 44.15], [0.59, 5.21, 43.52], [4.12, 5.22, 43.23], [6.18, 6.6, 42.79], [6.18, 3.84, 42.79], [1.55, 7.9, 42.12], [3.39, 3.86, 41.45], [3.38, 6.56, 41.44], [5.22, 7.91, 40.77], [0.59, 3.82, 40.1], [0.6, 6.57, 40.1], [2.66, 5.2, 39.67], [6.18, 5.21, 39.37], [1.24, 7.9, 38.71], [4.79, 6.53, 38.75], [4.77, 3.91, 38.74], [5.54, 7.91, 37.46], [1.98, 3.89, 37.42], [2.0, 6.51, 37.43], [0.59, 5.21, 36.8], [4.12, 5.22, 36.51], [6.18, 6.6, 36.07], [6.18, 3.84, 36.07], [1.55, 7.9, 35.4], [3.39, 3.86, 34.73], [3.38, 6.56, 34.73], [5.22, 7.91, 34.06], [0.61, 3.85, 33.41], [0.64, 6.6, 33.36], [2.7, 5.21, 32.93], [6.21, 5.23, 32.66], [1.3, 7.91, 31.96], [4.83, 6.54, 32.0], [4.79, 3.92, 32.06], [5.6, 7.93, 30.72], [2.04, 3.87, 30.76], [2.06, 6.54, 30.69], [0.65, 5.22, 30.13], [4.15, 5.33, 29.72], [6.32, 6.63, 29.35], [6.24, 3.87, 29.44], [1.53, 7.84, 28.56], [3.57, 6.93, 28.2]], "largest_force_eV_per_A": 0.028}, "notes_on_the_results": {"warnings": ["Alone, the slab of Sr₃SiO₅ has states deep in its gap, as a face that isn't fully reconstructed does. Its bare levels, the dipole and the work may therefore be far from a real surface's, and so may the line-up where the crystals hardly bond.", "La₂Pd₂O₅'s bare levels, and so the dipole, are those of its partly filled plane, and may be far from a real surface's. So may the line-up, where the crystals hardly bond.", "The joined cell has rearranged, moving an atom of O in Sr₃SiO₅ by 2.4 Å, and another search could end elsewhere.", "The crystals have begun to react or mix, and the values include that. These atoms have lost at least half of their shortest bonds to their own crystal, and are bonded to the other: 1 O of Sr₃SiO₅ (from Sr to La)."]}, "run_times": ["structure search with the learned potential PET-MAD and D3 (252 atoms): 881 s on 16 vCPUs (AMD EPYC).", "r²SCAN+rVV10 potentials and edges of a bulk crystal in our DFT code, 2 runs (18 to 36 atoms): 8 to 10 s each on 16 vCPUs (AMD EPYC).", "HSE06 band edges of a bulk crystal in our DFT code (36 atoms): 8 s on 60 vCPUs (AMD EPYC).", "HSE06 band edges of a bulk crystal in our DFT code (18 atoms): 20 s on 16 vCPUs (Intel Xeon).", "r²SCAN+rVV10 relaxation of a slab in our DFT code, 7 runs (108 to 252 atoms): 75 to 1,852 s each on 16 vCPUs (Intel Xeon).", "r²SCAN+rVV10 single point of a slab in our DFT code, 7 runs (108 to 252 atoms): 101 to 659 s each on 16 vCPUs (AMD EPYC, Intel Xeon)."]}